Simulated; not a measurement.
{"property": "nucleation of a metal on a surface: a small cluster, flat against heaped", "metal": "Ta", "atoms": 3, "substrate": "hydroxylated α-Al₂O₃(0001), with 15.3 bridging OH per nm²", "series": ["Ta clusters on hydroxylated α-Al₂O₃(0001), with 15.3 bridging OH per nm², by the number of atoms", "Clusters of 3 atoms on hydroxylated α-Al₂O₃(0001), with 15.3 bridging OH per nm², by the metal", "Clusters of 3 Ta atoms, by the substrate"], "slab": "The slab was cut from the bulk crystal, with 4 Al–O₃–Al layers, of which the lowest is held. Each outer Al was replaced by three H. Its back is bare and relaxed. Its cell has 154 atoms.", "method": "Plane-wave PAW DFT, with a dipole correction, a 2×2 k-mesh and 0.03 eV of Gaussian smearing, from which the energies are extrapolated to none. r²SCAN+rVV10 (cutoff 570 eV) chose the structures. PBEsol (510 eV) and rev-vdW-DF2 (510 eV) relaxed those again wherever they give a value, with no wider search. All are on r²SCAN+rVV10's lattice. In the DFT code each final energy had a search for lower electronic states with collinear spins, which doesn't try every magnetic order. There is no spin–orbit, zero-point or thermal term, and no vibrations were calculated. The free atom is in each method's lowest state, which needn't be the real atom's.", "search": "The learned potentials PET-MAD-S v1.6.0 and PET-OMat-S v1.0.0 (with D3) and a third one relaxed 410 random, grown and altered starts, and any that split or came within 4.3 Å of its periodic image was dropped. r²SCAN+rVV10 at 450 eV on a 1×1 k-mesh shifted off Γ began to relax 21 of their low structures, and went on with 9, of which 4 had the full settings. A potential also chose some of the relaxations' steps, but every structure here ends on DFT's own forces (at most 0.06 eV/Å, or 0.08 in the other relaxed methods).", "definitions": "A cluster is heaped if an atom sits on top of others, or stands over 1.2 Å above one and clearly further from the slab, so an upright one counts. Any other is called flat, and can be tilted, puckered or even three-dimensional. Either may be a saddle. One under which a bond of the slab has parted counts apart, as reacted. Reactions, alloying and defects weren't searched for. But for their difference, the energies are of the lower of flat and heaped, and a positive binding is a gain.", "known_errors": "This method missed our own marks against measurements. In r²SCAN+rVV10, dimers' binding on metals had a median error of 47% (0.09 eV; always guessing the measured median gives 34%), too strong in 6 of 14, with the right sign in 10 of 11 changes over 0.1 eV. Lone atoms' binding, nearly all on metals, had a median error of 26% (0.53 eV; always guessing the measured median gives 15%), too strong in 21 of 26, with the right sign in 48 of 62 changes over 0.1 eV. Whether the flat cluster of six is the lower gave the observed wetting in 50 of 59 pairs, and wrongly said 'wets' in 9 and 'does not wet' in 0, while guessing that metals alone are wetted gets 50. No nitride, silica or passivated face was among these. A search of twice the effort from another seed, on 25 random pairs of this sort, ended over 0.1 eV lower for 8 of 129 structures and as much higher for 1 (by at most 1.2 eV, or 11% of that one's binding against free atoms). It found 6 forms that the first hadn't, and missed 3. With a denser mesh (and a metal one layer thicker) or a wider sheet, the binding per atom of 12 clusters of four against free atoms moved by at most 0.09 eV (2%). Heaped less flat moved by at most 0.11 eV (10% of its mean size), but for one case whose new search missed the lowest heap, by 2.0 eV.", "doubts": ["Some of these results are doubtful; see the notes after them."], "energies_eV": {"heaped less flat, for the whole cluster (positive if flat is lower)": {"r²SCAN+rVV10": -0.2, "PBEsol": -0.35, "rev-vdW-DF2": -0.42}, "binding per atom, against lone adatoms": {"r²SCAN+rVV10": 2.51, "PBEsol": 3.02, "rev-vdW-DF2": 2.75}, "binding of the last atom, against a lone adatom": {"r²SCAN+rVV10": 4.17, "PBEsol": 4.78, "rev-vdW-DF2": 4.46}, "energy per atom over the bulk metal": {"r²SCAN+rVV10": 4.3, "PBEsol": 4.28, "rev-vdW-DF2": 4.04}, "binding per atom, against free atoms": {"r²SCAN+rVV10": 4.01, "PBEsol": 4.66, "rev-vdW-DF2": 4.22}}, "agreement_on_the_sign": {"heaped less flat, for the whole cluster (positive if flat is lower)": "all 3 methods agree", "binding per atom, against lone adatoms": "all 3 methods agree"}, "reacted_over_the_lowest_intact_in_r²SCAN+rVV10_eV": -2.53, "structures_in_r²SCAN+rVV10": {"surface_cell_ang": [[12.58, 0.0], [-6.29, 10.89]], "flat": {"shape": "planar", "raised_atoms": 0, "distances_between_neighbours_ang": [2.4, 2.42, 2.61], "each_atom's_nearest_in_the_slab_ang": ["O 2.20", "O 2.22", "O 2.21, H 2.53"], "heights_over_the_clean_slab's_highest_atom_but_H_ang": [2.22, 2.21, 2.23], "largest_move_of_a_slab_atom_but_H_ang": 0.17, "bader_charge_e": 0.35, "atoms'_Hirshfeld_moments_muB": [1.1, 0.1, 1.1], "moment_of_the_cell_muB": 3.0, "highest_filled_and_lowest_empty_level_on_the_mesh_from_the_vacuum_eV": [-3.38, -2.73], "binding_within_the_cluster_lifted_off_and_frozen_eV": 9.25, "binding_of_that_frozen_cluster_to_the_slab_eV": 2.57, "distance_to_its_periodic_image_ang": 10.0, "atoms_from_its_middle_ang": ["Ta 0.38 -1.42 0.00", "Ta 1.00 0.91 -0.01", "Ta -1.37 0.51 0.01"], "nearest_slab_atoms_ang": ["O 0.31 -1.66 -2.19", "O -1.56 0.59 -2.19", "O 1.10 1.03 -2.23", "H -1.68 -0.37 -2.34", "H -0.67 -1.63 -2.30", "H 1.86 1.65 -2.35", "H -0.49 2.70 -1.36", "H -0.45 -3.86 -1.36", "H 2.98 -0.83 -1.34", "H -3.92 -0.22 -1.33", "H -2.52 -2.01 -1.32", "H 4.06 1.21 -1.36"]}, "heaped": {"shape": "planar", "raised_atoms": 1, "distances_between_neighbours_ang": [2.44, 2.47, 2.47], "each_atom's_nearest_in_the_slab_ang": ["H 2.59", "O 2.20", "O 2.16"], "heights_over_the_clean_slab's_highest_atom_but_H_ang": [3.27, 2.21, 2.07], "largest_move_of_a_slab_atom_but_H_ang": 0.09, "bader_charge_e": 0.24, "atoms'_Hirshfeld_moments_muB": [0.7, 0.2, 0.2], "moment_of_the_cell_muB": 1.0, "highest_filled_and_lowest_empty_level_on_the_mesh_from_the_vacuum_eV": [-3.34, -2.63], "binding_within_the_cluster_lifted_off_and_frozen_eV": 9.31, "binding_of_that_frozen_cluster_to_the_slab_eV": 2.71, "distance_to_its_periodic_image_ang": 10.3, "atoms_from_its_middle_ang": ["Ta -1.20 0.20 0.75", "Ta 0.84 1.10 -0.31", "Ta 0.36 -1.29 -0.45"], "nearest_slab_atoms_ang": ["O -0.06 -1.20 -2.56", "O 0.79 1.40 -2.48", "H 1.51 2.07 -2.60", "H -1.57 1.02 -1.67", "H -0.93 -0.74 -2.66", "H -0.79 -3.50 -1.65", "H 2.76 -0.48 -1.64", "H -0.81 3.13 -1.65", "O 1.58 -3.24 -2.53", "H 2.35 -2.65 -2.52", "H -2.57 -1.46 -1.69", "O 2.65 -0.64 -2.60", "Al 1.16 -0.14 -3.48", "H 3.88 1.55 -1.68"]}, "reacted": {"shape": "planar", "distances_between_neighbours_ang": [2.37, 2.5, 2.53], "each_atom's_nearest_in_the_slab_ang": ["O 1.95, H 1.95", "O 2.20", "H 1.97, O 2.21"], "heights_over_the_clean_slab's_highest_atom_but_H_ang": [1.87, 2.19, 2.22], "slab_bonds_parted": {"H–O": 1}, "largest_move_of_a_slab_atom_but_H_ang": 0.12, "bader_charge_e": 1.4, "atoms'_Hirshfeld_moments_muB": [0.0, 0.5, 0.3], "moment_of_the_cell_muB": 1.0, "highest_filled_and_lowest_empty_level_on_the_mesh_from_the_vacuum_eV": [-3.28, -2.5], "distance_to_its_periodic_image_ang": 10.2, "atoms_from_its_middle_ang": ["Ta 1.41 -0.38 -0.22", "Ta -1.03 -0.95 0.10", "Ta -0.38 1.33 0.12"], "nearest_slab_atoms_ang": ["O 1.32 -0.43 -2.17", "H 1.37 1.13 1.01", "O -1.38 -1.03 -2.07", "O -0.57 1.59 -2.07", "H 0.15 2.24 -2.22", "H 2.20 1.88 -1.24", "H -2.17 -0.46 -2.21", "H 0.96 -2.51 -2.08", "H -2.97 1.23 -1.21", "H -2.07 -3.38 -1.24", "H -2.17 3.32 -1.23", "O 3.82 -0.02 -2.08", "O 2.19 2.04 -2.20", "Al -0.16 0.01 -3.04", "O 0.20 -3.10 -2.13", "H -3.76 -0.89 -1.85", "Al 2.47 0.53 -3.32", "H 3.41 -2.92 -1.25"]}}, "lone_adatom": {"binding_against_the_free_atom_eV": {"r²SCAN+rVV10": 1.5, "PBEsol": 1.63, "rev-vdW-DF2": 1.46}, "in_r²SCAN+rVV10": {"each_atom's_nearest_in_the_slab_ang": ["O 2.09"], "heights_over_the_clean_slab's_highest_atom_but_H_ang": [2.14], "largest_move_of_a_slab_atom_but_H_ang": 0.13, "bader_charge_e": 0.09, "atoms'_Hirshfeld_moments_muB": [2.8], "moment_of_the_cell_muB": 3.0, "highest_filled_and_lowest_empty_level_on_the_mesh_from_the_vacuum_eV": [-3.35, -2.15]}}, "free_atom's_unpaired_electrons": {"r²SCAN+rVV10": 3.0, "PBEsol": 3.0, "rev-vdW-DF2": 3.0, "HSE06+D3(BJ)": 3.0}, "bulk_metal_cohesive_energy_eV": {"r²SCAN+rVV10": 8.3, "PBEsol": 8.93, "rev-vdW-DF2": 8.26}, "clean_slab_in_r²SCAN+rVV10": {"band_edges_from_the_vacuum_on_a_3x3_mesh_through_Gamma_eV": [-5.57, -0.57]}, "other_runs": "Those of the lone adatom, the clean slab and the other references are in this pair's record of two atoms, and each smaller cluster's in its own.", "notes_on_the_results": {"doubts": ["With 1, 2 and 3 Ta a reacted structure lies lower in r²SCAN+rVV10, so the intact ones that the energies use are only metastable."]}, "run_times": ["relaxations with a learned potential, and not DFT, 4 runs (157 atoms): 1 to 19 s each on one shared H100.", "search for a cluster's structures on the learned potential PET-MAD-S v1.6.0 (157 atoms): 1,196 s on 8 vCPUs (Intel Xeon).", "search for a cluster's structures on the learned potential PET-OMat-S v1.0.0 (157 atoms): 1,782 s on 8 vCPUs (Intel Xeon).", "r²SCAN+rVV10 points of a first look at a cluster, in the DFT code, 8 runs (157 atoms): 451 to 1,253 s each on 8 vCPUs (AMD EPYC 9755, Intel Xeon).", "r²SCAN+rVV10 points of a first look at a cluster (first steps chosen on PET-MAD-S v1.6.0, corrected to them), in the DFT code, 8 runs (157 atoms): 391 to 1,092 s each on 8 vCPUs (AMD EPYC, AMD EPYC 9755, Intel Xeon).", "r²SCAN+rVV10 points of a first look at a cluster (first steps chosen on PET-OMat-S v1.0.0, corrected to them), in the DFT code, 5 runs (157 atoms): 434 to 919 s each on 8 vCPUs (AMD EPYC, Intel Xeon).", "r²SCAN+rVV10 points that relax a cluster, in the DFT code, 3 runs (157 atoms): 286 to 1,787 s each on 8 vCPUs (AMD EPYC, Intel Xeon).", "r²SCAN+rVV10 points that relax a cluster (first steps chosen on PET-MAD-S v1.6.0, corrected to them), in the DFT code, 5 runs (157 atoms): 210 to 920 s each on 8 vCPUs (AMD EPYC, AMD EPYC 9755, Intel Xeon).", "r²SCAN+rVV10 points that relax a cluster (first steps chosen on PET-OMat-S v1.0.0, corrected to them), in the DFT code (157 atoms): 3,962 s on 8 vCPUs (AMD EPYC 9755).", "r²SCAN+rVV10 points that relax a cluster, with the search for lower states (first steps chosen on PET-MAD-S v1.6.0, corrected to them), in the DFT code, 2 runs (157 atoms): 1,269 to 1,756 s each on 16 vCPUs (AMD EPYC, Intel Xeon Platinum 8488C).", "r²SCAN+rVV10 points that relax a cluster, with the search for lower states (first steps chosen on PET-OMat-S v1.0.0, corrected to them), in the DFT code (157 atoms): 2,902 s on 16 vCPUs (Intel Xeon).", "r²SCAN+rVV10 points that relax a cluster, with the search for lower states, in the DFT code (157 atoms): 1,753 s on 16 vCPUs (Intel Xeon).", "PBEsol points that relax a cluster, with the search for lower states (first steps chosen on PET-MAD-S v1.6.0, corrected to them), in the DFT code (157 atoms): 578 s on 16 vCPUs (Intel Xeon).", "rev-vdW-DF2 points that relax a cluster, with the search for lower states (first steps chosen on PET-MAD-S v1.6.0, corrected to them), in the DFT code (157 atoms): 1,090 s on 16 vCPUs (Intel Xeon).", "r²SCAN+rVV10 single points of a cluster lifted off its slab, with the search for lower states, in the DFT code, 2 runs (3 atoms): 328 to 374 s each on 8 vCPUs (AMD EPYC 9755).", "PBEsol points that relax a cluster, with the search for lower states, in the DFT code (157 atoms): 408 s on 16 vCPUs (AMD EPYC).", "rev-vdW-DF2 points that relax a cluster, with the search for lower states, in the DFT code (157 atoms): 556 s on 16 vCPUs (Intel Xeon 6975P-C)."]}